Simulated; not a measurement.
{"series": "Ordered monolayers: R = 1H,1H,2H,2H-perfluorodecyl; bare β-Ga₂O₃(010), rebuilt into ridges; 1.46 molecules per nm²", "what_changes": "the head", "about": "These values are gathered from the members' own records, and the series may have further members that aren't given here. A pair of members is compared in the methods that have both. The methods disagree on it if two put it in opposite orders, each by more than any stated margin, and it's otherwise too close to tell if one is within that margin. Signs are counted likewise. A percentage is null where the mean size is within the margin. Agreement between methods doesn't show that they're right.", "quantities": [{"quantity": "the energy of the equation, per molecule, in eV", "methods_and_checks": ["Plane-wave PAW DFT in VASP 6.6.1, at 0 K with no vibrations. rev-vdW-DF2 relaxed the structures, and r²SCAN+rVV10, optB88-vdW and BEEF-vdW are single points on those. These calculations missed our marks against measured monolayers, as their changes of work function are off by 69 to 87%, mostly too negative, and their energies are unchecked. A second, harder search of 55 random layers found a packing over 0.1 eV lower for 3 of them, by up to 0.3 eV (16%). It moved their changes of work function, which depend strongly on the packing, by about 0.14 eV (12%) on average, and by up to 1.6 eV."], "members": [{"member": "R–COOH → RCOO* + H*", "note": "One of the face's Ga has moved by 1.3 Å under the layer, and the values include that change of the face.", "rev-vdW-DF2": -2.99, "r²SCAN+rVV10": -3.64, "optB88-vdW": -3.58, "BEEF-vdW": -2.7}, {"member": "R–NH₂ → RNH₂*", "rev-vdW-DF2": -2.27, "r²SCAN+rVV10": -2.65, "optB88-vdW": -2.75}, {"member": "R–OH → RO* + H*", "note": "One of the face's Ga has moved by 1.2 Å under the layer, and the values include that change of the face.", "rev-vdW-DF2": -2.65, "r²SCAN+rVV10": -3.24, "optB88-vdW": -3.21, "BEEF-vdW": -2.26}, {"member": "R–PO(OH)₂ → RPO₃H* + H*", "note": "Protons moved as it relaxed. In each cell the molecules have given 2 to the face, where by the equation they give 1. The values are of the relaxed structure. One of the face's Ga has moved by 1.3 Å under the layer, and the values include that change of the face.", "rev-vdW-DF2": -4.75, "r²SCAN+rVV10": -5.57, "optB88-vdW": -5.38, "BEEF-vdW": -4.21}, {"member": "R–SH → RS* + H*", "rev-vdW-DF2": -2.8, "r²SCAN+rVV10": -3.29, "optB88-vdW": -3.29, "BEEF-vdW": -2.64}, {"member": "R–SO₃H → RSO₃* + H*", "rev-vdW-DF2": -3.79, "r²SCAN+rVV10": -4.55, "optB88-vdW": -4.44, "BEEF-vdW": -3.32}]}, {"quantity": "the change of work function, in eV", "methods_and_checks": ["Plane-wave PAW DFT in VASP 6.6.1, at 0 K with no vibrations. rev-vdW-DF2 relaxed the structures, and r²SCAN+rVV10, optB88-vdW and BEEF-vdW are single points on those. These calculations missed our marks against measured monolayers, as their changes of work function are off by 69 to 87%, mostly too negative, and their energies are unchecked. A second, harder search of 55 random layers found a packing over 0.1 eV lower for 3 of them, by up to 0.3 eV (16%). It moved their changes of work function, which depend strongly on the packing, by about 0.14 eV (12%) on average, and by up to 1.6 eV."], "members": [{"member": "R–COOH → RCOO* + H*", "note": "One of the face's Ga has moved by 1.3 Å under the layer, and the values include that change of the face."}, {"member": "R–NH₂ → RNH₂*", "rev-vdW-DF2": -1.36, "r²SCAN+rVV10": -1.37, "optB88-vdW": -1.36, "BEEF-vdW": -1.35}, {"member": "R–OH → RO* + H*", "note": "One of the face's Ga has moved by 1.2 Å under the layer, and the values include that change of the face.", "rev-vdW-DF2": -0.92, "r²SCAN+rVV10": -0.95, "optB88-vdW": -0.93, "BEEF-vdW": -0.93}, {"member": "R–PO(OH)₂ → RPO₃H* + H*", "note": "Protons moved as it relaxed. In each cell the molecules have given 2 to the face, where by the equation they give 1. The values are of the relaxed structure. One of the face's Ga has moved by 1.3 Å under the layer, and the values include that change of the face.", "rev-vdW-DF2": -1.33, "r²SCAN+rVV10": -1.37, "optB88-vdW": -1.33, "BEEF-vdW": -1.31}, {"member": "R–SH → RS* + H*", "rev-vdW-DF2": -0.98, "r²SCAN+rVV10": -0.96, "optB88-vdW": -0.98, "BEEF-vdW": -0.96}, {"member": "R–SO₃H → RSO₃* + H*", "rev-vdW-DF2": -1.52, "r²SCAN+rVV10": -1.58, "optB88-vdW": -1.53, "BEEF-vdW": -1.51}]}]}